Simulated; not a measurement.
{"series": "Local modes of C_O–La_Hf(+1) across hosts", "what_changes": "the host", "about": "These values are gathered from the members' own records, and the series may have further members that aren't given here. A pair of members is compared in the methods that have both. The methods disagree on it if two put it in opposite orders, each by more than any stated margin, and it's otherwise too close to tell if one is within that margin. Signs are counted likewise. A percentage is null where the mean size is within the margin. Agreement between methods doesn't show that they're right.", "quantities": [{"quantity": "the harmonic wavenumber of the highest local vibrational mode of the defect's light atoms and their neighbours, in cm⁻¹", "methods_and_checks": ["Plane-wave PAW DFT in VASP, by finite displacements, in cells of 64 to 224 sites. Each method relaxes the defect itself, on one fixed lattice. A mode counts as local only outside the host's phonon bands, so a defect with none may still vibrate faster than one whose mode lies in a gap between them. Another method's value is for the mode that is highest in r²SCAN, though it may not be that method's own highest. It's r²SCAN's value times their ratio, which may be from a smaller cell or fewer k-points. A small v is a vacancy. For modes of heavier atoms, r²SCAN passed a check against 45 measured lines in semiconductors, with none in an oxide. It found no mode for one. Its harmonic values of the rest were 2.0% off on average and 9% at worst, and its changes between defects in one host were 8% off, with the right sign in 269 of the 270 that were over 3%. HSE06 was about 2% off, and PBEsol and RPBE 3 to 4% too low."], "members": [{"member": "Hf₀.₅Zr₀.₅O₂ in hafnia's polar orthorhombic form, with Hf and Zr in alternate (001) planes", "note": "In r²SCAN it lies 12% above the host's phonon bands. The light atom with the largest share is C (66%), which is nearest to O at 1.49 Å and O at 1.50 Å.", "r²SCAN": 882.0, "HSE06": 922.0, "PBEsol": 881.0, "RPBE": 860.0}, {"member": "polar orthorhombic HfO₂", "note": "In r²SCAN it lies 11% above the host's phonon bands. The light atom with the largest share is C (66%), which is nearest to O at 1.50 Å and O at 1.51 Å.", "r²SCAN": 874.0, "HSE06": 915.0, "PBEsol": 872.0, "RPBE": 853.0}], "agreement": {"margin": 10.0, "all methods": {"on_each_member's_sign": {"agree": 2, "disagree": 0}, "on_each_pair's_order": {"agree": 0, "disagree": 0, "too_close_to_tell": 1}}, "HSE06 against r²SCAN": {"on_each_member's_sign": {"agree": 2, "disagree": 0}, "on_each_pair's_order": {"agree": 0, "disagree": 0, "too_close_to_tell": 1}, "mean_difference": 40.5, "mean_absolute_difference_as_percent_of_the_mean_size": 4.6, "mean_absolute_difference_in_changes_between_members_as_percent_of_their_mean_size": null}, "PBEsol against r²SCAN": {"on_each_member's_sign": {"agree": 2, "disagree": 0}, "on_each_pair's_order": {"agree": 0, "disagree": 0, "too_close_to_tell": 1}, "mean_difference": -1.5, "mean_absolute_difference_as_percent_of_the_mean_size": 0.2, "mean_absolute_difference_in_changes_between_members_as_percent_of_their_mean_size": null}, "RPBE against r²SCAN": {"on_each_member's_sign": {"agree": 2, "disagree": 0}, "on_each_pair's_order": {"agree": 0, "disagree": 0, "too_close_to_tell": 1}, "mean_difference": -21.5, "mean_absolute_difference_as_percent_of_the_mean_size": 2.4, "mean_absolute_difference_in_changes_between_members_as_percent_of_their_mean_size": null}}}]}